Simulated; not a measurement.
{"series": "Ions by the loss of H from RhHₙ, in the gas", "what_changes": "the number of H ligands, n", "about": "These values are gathered from the members' own records, and the series may have further members that aren't given here. A pair of members is compared in the methods that have both. The methods disagree on it if two put it in opposite orders, each by more than any stated margin, and it's otherwise too close to tell if one is within that margin. Signs are counted likewise. A percentage is null where the mean size is within the margin. Agreement between methods doesn't show that they're right.", "quantities": [{"quantity": "the threshold at 0 K of dissociative attachment, with the electron on what is lost, in eV", "methods_and_checks": ["A threshold is the least energy that an electron has to bring for the parts at rest, with no barrier or resonance calculated, and a negative one means that the step gives out energy. Single points in PySCF, in a triple-zeta basis with diffuse functions (quadruple zeta for CCSD(T)), on ωB97X-D3(BJ) structures, with a shared spin–orbit shift and, unless the value is vertical, zero-point energy. A member may never have been made. Each ion has the lowest form that any start reached. Other isomers weren't searched for, and may lie lower. Thresholds of attachment aren't checked against measurements."], "members": [{"member": "e⁻ + RhH → Rh + H⁻", "note": "The doublet of Rh lies too close to its quartet to be sure of its spin. One determinant may give only part of the spin–orbit lowering of the free Rh, so thresholds that produce it may be too high.", "ωB97M-V": 2.22, "PBE0-D3(BJ)": 2.22, "r²SCAN-D4": 2.27, "B2GP-PLYP-D3(BJ)": 2.25, "CCSD(T)": 2.16}, {"member": "e⁻ + RhH3 → RhH2 + H⁻", "ωB97M-V": 2.04, "PBE0-D3(BJ)": 2.15, "r²SCAN-D4": 2.25, "B2GP-PLYP-D3(BJ)": 2.36, "CCSD(T)": 2.22}], "agreement": {"margin": 0.05, "all methods": {"on_each_member's_sign": {"agree": 2, "disagree": 0}, "on_each_pair's_order": {"agree": 0, "disagree": 1}}, "PBE0-D3(BJ) against ωB97M-V": {"on_each_member's_sign": {"agree": 2, "disagree": 0}, "on_each_pair's_order": {"agree": 1, "disagree": 0}, "mean_difference": 0.055, "mean_absolute_difference_as_percent_of_the_mean_size": 2.6, "mean_absolute_difference_in_changes_between_members_as_percent_of_their_mean_size": 61.1}, "r²SCAN-D4 against ωB97M-V": {"on_each_member's_sign": {"agree": 2, "disagree": 0}, "on_each_pair's_order": {"agree": 0, "disagree": 0, "too_close_to_tell": 1}, "mean_difference": 0.13, "mean_absolute_difference_as_percent_of_the_mean_size": 6.1, "mean_absolute_difference_in_changes_between_members_as_percent_of_their_mean_size": 88.9}, "B2GP-PLYP-D3(BJ) against ωB97M-V": {"on_each_member's_sign": {"agree": 2, "disagree": 0}, "on_each_pair's_order": {"agree": 0, "disagree": 1}, "mean_difference": 0.175, "mean_absolute_difference_as_percent_of_the_mean_size": 8.2, "mean_absolute_difference_in_changes_between_members_as_percent_of_their_mean_size": 161.1}, "CCSD(T) against ωB97M-V": {"on_each_member's_sign": {"agree": 2, "disagree": 0}, "on_each_pair's_order": {"agree": 0, "disagree": 1}, "mean_difference": 0.06, "mean_absolute_difference_as_percent_of_the_mean_size": 5.6, "mean_absolute_difference_in_changes_between_members_as_percent_of_their_mean_size": 133.3}}}]}